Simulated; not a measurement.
{"formula": "SrAu2(SO4)4", "space_group": "C2/m", "property": "elastic stiffness", "method": {"name": "r²SCAN, from the stresses under strains of about 1% with the atoms relaxed, at 0 K", "program": "dft", "known_error": "In our tests of r²SCAN on semiconductors and insulators without moments, the bulk modulus was typically 6% from the measured one (167 crystals), and the shear modulus 4%, mostly too high (57)."}, "notes": ["The constants are the independent ones, in Voigt's notation, with x along a and y in the plane of a and b.", "The first three moduli are a polycrystal's, as Hill's means of Reuss's and Voigt's bounds, and they give the sound speeds and the Debye temperature. The hydrostatic bulk modulus is a single crystal's, in the limit of zero pressure. The minimum conductivity is Cahill's estimate of what vibrations alone would carry in the same solid fully disordered, at high temperature, and isn't the crystal's.", "An elastically stable crystal can still have unstable vibrations.", "The values leave out spin–orbit coupling.", "The remaining notes are on the crystal's structure and ground state.", "In our tests on compounds of Rh, Ir, Pd, Pt or Au with oxygen or a halogen, the gap in r²SCAN was typically 30 to 50% narrower than HSE06's, which may itself be too wide."], "caution": "Some of these results are doubtful; see the notes after them.", "structure": {"cell": {"a": 9.389, "b": 9.043, "c": 8.903, "beta": 111.69}, "sites": [["Sr", "2a", 0, 0, 0], ["Au", "2c", 0, 0, 0.5], ["Au", "2d", 0, 0.5, 0.5], ["S", "8j", 0.1609, 0.2493, 0.7351], ["O", "8j", 0.0186, 0.348, 0.6692], ["O", "8j", 0.1375, 0.1608, 0.8582], ["O", "8j", 0.1642, 0.152, 0.595], ["O", "8j", 0.2009, 0.1639, 0.2181]], "relaxed_in": "r²SCAN", "starting_structure": "a guess, made by putting other elements into another crystal's structure, and relaxing or resizing it with learned potentials"}, "values": {"bulk_modulus_GPa": 24.0, "shear_modulus_GPa": 17.8, "young_modulus_GPa": 42.8, "poisson_ratio": 0.2, "elastically_stable": true, "elastic_constants_GPa": {"C11": 36.5, "C12": 10.1, "C13": 6.8, "C22": 110, "C23": 26.3, "C33": 49.1, "C44": 23.5, "C55": 15.8, "C66": 12.6, "C15": 9.3, "C25": 10.1, "C35": 12.2, "C46": 6.1}, "density_g_per_cm3": 4.09, "hydrostatic_bulk_modulus_GPa": 16.7, "bulk_modulus_bounds_GPa": [16.7, 31.3], "shear_modulus_bounds_GPa": [15.1, 20.5], "universal_anisotropy_index": 2.7, "bulk_over_shear_modulus": 1.35, "young_moduli_along_x_y_z_GPa": [30.8, 94.2, 36.3], "linear_compressibilities_along_x_y_z_per_TPa": [32.0, 4.17, 23.6], "longitudinal_sound_speed_km_per_s": 3.42, "transverse_sound_speed_km_per_s": 2.09, "mean_sound_speed_km_per_s": 2.3, "debye_temperature_K": 276, "minimum_lattice_thermal_conductivity_W_per_m_K": 0.69}, "ground_state": {"method": "r²SCAN", "program": "dft", "energy_above_hull_meV_per_atom": 0, "magnetic_order": "none"}, "notes_on_the_results": {"notes": ["The crystal is so anisotropic that its polycrystal's moduli are only a rough guide."]}, "run_times": {"this_property": ["r²SCAN relaxation in a fixed cell for the elastic constants, 9 runs (23 atoms, 60 k-points): from 14 s (6 steps) to 53 s (7 steps) on 16 vCPUs, summing to 4.6 min."]}}